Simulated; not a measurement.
{"series": "Wet etching of Si(SiH₃)₃–Br by F⁻", "what_changes": "the number of explicit waters", "about": "These values are gathered from the members' own records, and the series may have further members that aren't given here. A pair of members is compared in the methods that have both. The methods disagree on it if two put it in opposite orders, each by more than any stated margin, and it's otherwise too close to tell if one is within that margin. Signs are counted likewise. A percentage is null where the mean size is within the margin. Agreement between methods doesn't show that they're right.", "quantities": [{"quantity": "the free-energy barrier at 25 °C, in kJ/mol, as the largest rise from the separate reactants, their complex or an intermediate", "methods_and_checks": ["Each cluster is a free molecule, whose name gives the bond that breaks after a dash, or as atoms 1 and 2 of its SMILES, and one step's rate isn't a film's etch rate. The functionals' values are def2-TZVPD single points by PySCF 2.15.1, in SMD water unless another continuum is named, on B3LYP-D4's structures, which a learned potential proposed, and with B3LYP-D4's vibrations. Any CCSD(T) is Psi4 1.11's DLPNO, with MP2's correction to the basis limit and ωB97M-V's solvation. The separate reactants are the cluster alone, and the etchant with its waters, each at 1 mol/L but for water, which is pure. Every method's barrier is along the path whose top is the lowest found by ωB97M-V, though it may start from a minimum beside that path, and every method's highest free energy is on that same path, which needn't be the lowest by the other methods. These calculations missed their check against measurements. ωB97M-V's barriers are 13 kJ/mol (17%) off on average for molecules in water, and order 49 of 53 clearly different pairs rightly, but its differences are about as far off as the measured ones are large. Against films' etch rates it's 27 kJ/mol (30%) off for Si, Ge and their compounds, and 44 (54%) too low for metals' oxides. It orders only 24 of 35 clear pairs of films rightly, and wrongly makes nitride faster than silica in dilute HF, and Ge slower than Si in H₂O₂.", {"for": ["no further water molecules", "1 further water molecule"], "about": "The continuum alone hydrates a small ion too weakly, so with few waters the separate reactants lie too high, by tens of kJ/mol where there are none, and the levels above them are too low. The barrier can still be much higher, with so little water to carry a proton or hydrate the group that leaves."}], "members": [{"member": "no further water molecules", "note": "Direct. Its record lists a doubt.", "ωB97M-V": 19.2, "PBE0-D3(BJ)": 22.9, "r²SCAN-D4": 17.4, "LC-ωPBE-D3(BJ)": 24.1, "CCSD(T)": 21.6, "ωB97M-V in C-PCM": 20.0}, {"member": "1 further water molecule", "note": "Associative. Its record lists a doubt.", "ωB97M-V": 21.1, "PBE0-D3(BJ)": 28.8, "r²SCAN-D4": 21.7, "LC-ωPBE-D3(BJ)": 29.1, "CCSD(T)": 27.9, "ωB97M-V in C-PCM": 21.5}, {"member": "2 further water molecules", "note": "Associative. Its record lists a doubt.", "ωB97M-V": 26.1, "PBE0-D3(BJ)": 32.8, "r²SCAN-D4": 27.5, "LC-ωPBE-D3(BJ)": 32.0, "ωB97M-V in C-PCM": 29.2}, {"member": "3 further water molecules", "note": "Associative. Its record lists a doubt.", "ωB97M-V": 35.6, "PBE0-D3(BJ)": 39.7, "r²SCAN-D4": 36.3, "LC-ωPBE-D3(BJ)": 38.6, "CCSD(T)": 40.6, "ωB97M-V in C-PCM": 41.7}, {"member": "4 further water molecules", "note": "Associative. Its record lists a doubt.", "ωB97M-V": 39.6, "PBE0-D3(BJ)": 47.9, "r²SCAN-D4": 41.0, "LC-ωPBE-D3(BJ)": 45.2, "ωB97M-V in C-PCM": 45.4}, {"member": "6 further water molecules", "note": "Associative. Its record lists a doubt.", "ωB97M-V": 39.9, "PBE0-D3(BJ)": 45.0, "r²SCAN-D4": 39.7, "LC-ωPBE-D3(BJ)": 47.2, "ωB97M-V in C-PCM": 39.7}], "agreement": {"margin": 4.0, "all methods": {"on_each_member's_sign": {"agree": 6, "disagree": 0}, "on_each_pair's_order": {"agree": 10, "disagree": 0, "too_close_to_tell": 5}}, "PBE0-D3(BJ) against ωB97M-V": {"on_each_member's_sign": {"agree": 6, "disagree": 0}, "on_each_pair's_order": {"agree": 11, "disagree": 0, "too_close_to_tell": 4}, "mean_difference": 5.93, "mean_absolute_difference_as_percent_of_the_mean_size": 19.6, "mean_absolute_difference_in_changes_between_members_as_percent_of_their_mean_size": 21.0}, "r²SCAN-D4 against ωB97M-V": {"on_each_member's_sign": {"agree": 6, "disagree": 0}, "on_each_pair's_order": {"agree": 11, "disagree": 0, "too_close_to_tell": 4}, "mean_difference": 0.35, "mean_absolute_difference_as_percent_of_the_mean_size": 3.4, "mean_absolute_difference_in_changes_between_members_as_percent_of_their_mean_size": 12.4}, "LC-ωPBE-D3(BJ) against ωB97M-V": {"on_each_member's_sign": {"agree": 6, "disagree": 0}, "on_each_pair's_order": {"agree": 11, "disagree": 0, "too_close_to_tell": 4}, "mean_difference": 5.78, "mean_absolute_difference_as_percent_of_the_mean_size": 19.1, "mean_absolute_difference_in_changes_between_members_as_percent_of_their_mean_size": 19.3}, "ωB97M-V in C-PCM against ωB97M-V": {"on_each_member's_sign": {"agree": 6, "disagree": 0}, "on_each_pair's_order": {"agree": 11, "disagree": 0, "too_close_to_tell": 4}, "mean_difference": 2.67, "mean_absolute_difference_as_percent_of_the_mean_size": 9.0, "mean_absolute_difference_in_changes_between_members_as_percent_of_their_mean_size": 29.7}, "CCSD(T) against ωB97M-V": {"on_each_member's_sign": {"agree": 3, "disagree": 0}, "on_each_pair's_order": {"agree": 2, "disagree": 0, "too_close_to_tell": 1}, "mean_difference": 4.73, "mean_absolute_difference_as_percent_of_the_mean_size": 18.7, "mean_absolute_difference_in_changes_between_members_as_percent_of_their_mean_size": 26.8}}}, {"quantity": "the path's highest free energy above the separate reactants at 25 °C, in kJ/mol", "methods_and_checks": ["Each cluster is a free molecule, whose name gives the bond that breaks after a dash, or as atoms 1 and 2 of its SMILES, and one step's rate isn't a film's etch rate. The functionals' values are def2-TZVPD single points by PySCF 2.15.1, in SMD water unless another continuum is named, on B3LYP-D4's structures, which a learned potential proposed, and with B3LYP-D4's vibrations. Any CCSD(T) is Psi4 1.11's DLPNO, with MP2's correction to the basis limit and ωB97M-V's solvation. The separate reactants are the cluster alone, and the etchant with its waters, each at 1 mol/L but for water, which is pure. Every method's barrier is along the path whose top is the lowest found by ωB97M-V, though it may start from a minimum beside that path, and every method's highest free energy is on that same path, which needn't be the lowest by the other methods. These calculations missed their check against measurements. ωB97M-V's barriers are 13 kJ/mol (17%) off on average for molecules in water, and order 49 of 53 clearly different pairs rightly, but its differences are about as far off as the measured ones are large. Against films' etch rates it's 27 kJ/mol (30%) off for Si, Ge and their compounds, and 44 (54%) too low for metals' oxides. It orders only 24 of 35 clear pairs of films rightly, and wrongly makes nitride faster than silica in dilute HF, and Ge slower than Si in H₂O₂.", {"for": ["no further water molecules", "1 further water molecule"], "about": "The continuum alone hydrates a small ion too weakly, so with few waters the separate reactants lie too high, by tens of kJ/mol where there are none, and the levels above them are too low. The barrier can still be much higher, with so little water to carry a proton or hydrate the group that leaves."}], "members": [{"member": "no further water molecules", "ωB97M-V": 19.2, "PBE0-D3(BJ)": 22.9, "r²SCAN-D4": 17.4, "LC-ωPBE-D3(BJ)": 24.1, "CCSD(T)": 21.6, "ωB97M-V in C-PCM": 20.0}, {"member": "1 further water molecule", "ωB97M-V": 21.1, "PBE0-D3(BJ)": 28.8, "r²SCAN-D4": 21.7, "LC-ωPBE-D3(BJ)": 29.1, "CCSD(T)": 27.9, "ωB97M-V in C-PCM": 21.5}, {"member": "2 further water molecules", "ωB97M-V": 26.1, "PBE0-D3(BJ)": 32.8, "r²SCAN-D4": 27.5, "LC-ωPBE-D3(BJ)": 32.0, "ωB97M-V in C-PCM": 29.2}, {"member": "3 further water molecules", "ωB97M-V": 35.6, "PBE0-D3(BJ)": 39.7, "r²SCAN-D4": 36.3, "LC-ωPBE-D3(BJ)": 38.6, "CCSD(T)": 40.6, "ωB97M-V in C-PCM": 41.7}, {"member": "4 further water molecules", "ωB97M-V": 39.6, "PBE0-D3(BJ)": 47.9, "r²SCAN-D4": 41.0, "LC-ωPBE-D3(BJ)": 45.2, "ωB97M-V in C-PCM": 45.4}, {"member": "6 further water molecules", "ωB97M-V": 39.9, "PBE0-D3(BJ)": 45.0, "r²SCAN-D4": 39.7, "LC-ωPBE-D3(BJ)": 47.2, "ωB97M-V in C-PCM": 39.7}], "agreement": {"margin": 4.0, "all methods": {"on_each_member's_sign": {"agree": 6, "disagree": 0}, "on_each_pair's_order": {"agree": 10, "disagree": 0, "too_close_to_tell": 5}}, "PBE0-D3(BJ) against ωB97M-V": {"on_each_member's_sign": {"agree": 6, "disagree": 0}, "on_each_pair's_order": {"agree": 11, "disagree": 0, "too_close_to_tell": 4}, "mean_difference": 5.93, "mean_absolute_difference_as_percent_of_the_mean_size": 19.6, "mean_absolute_difference_in_changes_between_members_as_percent_of_their_mean_size": 21.0}, "r²SCAN-D4 against ωB97M-V": {"on_each_member's_sign": {"agree": 6, "disagree": 0}, "on_each_pair's_order": {"agree": 11, "disagree": 0, "too_close_to_tell": 4}, "mean_difference": 0.35, "mean_absolute_difference_as_percent_of_the_mean_size": 3.4, "mean_absolute_difference_in_changes_between_members_as_percent_of_their_mean_size": 12.4}, "LC-ωPBE-D3(BJ) against ωB97M-V": {"on_each_member's_sign": {"agree": 6, "disagree": 0}, "on_each_pair's_order": {"agree": 11, "disagree": 0, "too_close_to_tell": 4}, "mean_difference": 5.78, "mean_absolute_difference_as_percent_of_the_mean_size": 19.1, "mean_absolute_difference_in_changes_between_members_as_percent_of_their_mean_size": 19.3}, "ωB97M-V in C-PCM against ωB97M-V": {"on_each_member's_sign": {"agree": 6, "disagree": 0}, "on_each_pair's_order": {"agree": 11, "disagree": 0, "too_close_to_tell": 4}, "mean_difference": 2.67, "mean_absolute_difference_as_percent_of_the_mean_size": 9.0, "mean_absolute_difference_in_changes_between_members_as_percent_of_their_mean_size": 29.7}, "CCSD(T) against ωB97M-V": {"on_each_member's_sign": {"agree": 3, "disagree": 0}, "on_each_pair's_order": {"agree": 2, "disagree": 0, "too_close_to_tell": 1}, "mean_difference": 4.73, "mean_absolute_difference_as_percent_of_the_mean_size": 18.7, "mean_absolute_difference_in_changes_between_members_as_percent_of_their_mean_size": 26.8}}}]}